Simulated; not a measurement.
{"formula": "Y4Cu3O4S4", "space_group": "I-42m", "property": "Bader charges", "method": {"name": "r²SCAN, with Bader's analysis of the density", "program": "our DFT code", "known_error": "In our tests on over 100 crystals, our DFT code's and VASP's mean charges of an element differed by 0.01 e in the median, and by about 0.3 e at most, in perchlorates, where our DFT code's match a calculation with all the electrons."}, "notes": ["A Bader charge is not an oxidation state: in a salt it's usually smaller, and in an alloy it also counts how the atoms share the space.", "Our own script averages the atoms' charges, and gives any maximum of the density on a bond between two like atoms of a non-metal or metalloid to those atoms.", "Electrons between the atoms, as in an electride, count as an atom's unless the density has a maximum there."], "structure": {"cell": {"a": 5.374, "c": 16.507}, "sites": [["Y", "8i", 0.2475, 0.2475, 0.1809], ["Cu", "2a", 0, 0, 0], ["Cu", "4c", 0, 0.5, 0], ["O", "4d", 0, 0.5, 0.25], ["O", "4e", 0, 0, 0.2519], ["S", "8i", 0.2508, 0.2508, 0.4164]], "relaxed_in": "r²SCAN", "starting_structure": "a guess, made by putting other elements into another crystal's structure, and relaxing or resizing it with learned potentials"}, "values": {"mean_charges_e": {"Y": 2.17, "Cu": 0.49, "O": -1.4, "S": -1.13}, "mean_basin_volumes_Å3": {"Y": 13.2, "Cu": 12.6, "O": 12.3, "S": 24.6}}, "ground_state": {"method": "r²SCAN", "program": "our DFT code", "energy_above_hull_meV_per_atom": 64, "magnetic_order": "none"}, "run_times": {"this_property": ["Our DFT code, r²SCAN single point with Bader charges (15 atoms, 392 k-points): 76 s on 4 vCPUs (Intel Xeon)."]}}